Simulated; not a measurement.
{"property": "how strain changes a point defect's energies", "host": "quartz-type GeO2", "formula": "GeO2", "defect": "Ti on a site of Ge", "symbol": "Ti_Ge", "method": "Plane-wave PAW DFT, in a supercell of 126 sites with one k-point away from Γ, Gaussian smearing of 0.01 eV and no symmetry, at 0 K and without vibrations, dispersion or spin–orbit coupling. Each charge starts from its own lowest site, structure and spin, which a search of many sites, rebonded shapes and random moves had found in r²SCAN and HSE06, without strain and with an older build. HSE06 relaxed the atoms to 0.005 eV/Å without strain, and to 0.01 at each strain of the series. DD-r²SCAN and r²SCAN each moved the atoms again, without strain. Each method has its own lattice and elastic constants, and its cutoff's middle is 510 eV in HSE06, 570 eV in DD-r²SCAN and 570 eV in r²SCAN. DD-r²SCAN is a dielectric-dependent global hybrid on r²SCAN, whose 33.9% of exact exchange is the inverse of r²SCAN's optical permittivity. Each relaxed cell was searched for lower electronic states. A strained one starts from the unstrained structure and magnetic order, so another form may come lower under strain. Dipoles come from the stress less the perfect supercell's, averaged over the defect's own symmetry.", "known_error": "Against measurements, and as a share of their mean size, HSE06 missed the volumes of 12 dopants in Si, Ge, GaAs and diamond by 20% on average, the pressure shifts of 16 levels in Si, Ge, GaAs and InP by 19%, and the traceless dipoles of 6 defects in Si and diamond by 26%, with every clear sign right. Most of those levels' shifts are largely the band's own. No other host was checked, and so no oxide or nitride.", "definitions": "Strain and stress are positive in tension. The conventional cell's a lies along x and its b in the plane of x and y, and tensors are listed as xx, yy, zz, yz, xz and xy. The elastic dipole is minus the formation energy's slope in the strain, with the atoms' chemical potentials fixed. The relaxation volume is that energy's slope in the pressure, where 1 Å³ is 6.24 meV/GPa. It's the crystal's change of volume at a fixed number of sites. An atom's listed neighbours are only its nearest, and may leave out bonds that are over about a tenth longer. Under biaxial strain the crystal is a film on the named plane with a free face, and under uniaxial stress a bar along the named direction with free sides, both by linear elasticity. Slopes are for the printed orientation under each equivalent plane or direction. The series takes at each sign the one that lowers the energy most, as if the defect could turn. The values hold only for the printed form and its copies under the host's symmetry. Any form on an unlike site or along an unlike bond wasn't strained, though it can lie close in energy and have slopes of the other sign.", "notes": ["By the search it can also take the charge +1, at which it wasn't strained."], "host_crystal": {"space_group": "P3_121", "a_b_c_Å": {"HSE06": [5.066, 5.066, 5.698], "DD-r²SCAN": [4.996, 4.996, 5.633], "r²SCAN": [4.987, 4.987, 5.675]}, "volume_per_atom_Å3": {"HSE06": 14.07, "DD-r²SCAN": 13.53, "r²SCAN": 13.58}, "bulk_modulus_GPa": {"HSE06": 37, "DD-r²SCAN": 39, "r²SCAN": 40}, "elastic_constants_in_HSE06_GPa": {"C11": 62, "C12": 19, "C13": 22, "C14": -3, "C24": 3, "C33": 99, "C44": 37, "C56": -3, "C66": 22}, "band_gap_eV": {"HSE06": 5.51, "DD-r²SCAN": 7.84, "r²SCAN": 4.22}, "gap_under_pressure_meV_per_GPa": {"HSE06": 56.0, "DD-r²SCAN": 51.3, "r²SCAN": 41.7}}, "states": [{"charge": 0, "net_spin_μB": 0, "structure_in_HSE06": {"point_group_within_0.1_Å": "2", "in_words": "One Ti has 4 O at 1.80 Å, and lies on a site of Ge, which in the perfect crystal has 4 neighbours at a mean 1.74 Å.", "nearest_atoms_Å": ["Ti 0.00 0.00 0.00", "O -1.00 -0.63 -1.36", "O 1.67 0.20 -0.63", "O -0.65 1.55 0.63", "O -0.06 -1.18 1.36"]}, "Bader_charges_and_volumes_in_HSE06": "Ti +2.39 e and 8.1 Å³; the perfect host's Ge +2.60 e and 7.5 Å³; the perfect host's O -1.30 e and 17.3 Å³", "elastic_dipole_eV": {"HSE06": [3.3, 2.1, 2.5, 0.2, -0.4, -1.1], "DD-r²SCAN": [3.2, 2.0, 2.5, 0.2, -0.3, -1.1], "r²SCAN": [3.1, 1.9, 2.3, 0.2, -0.3, -1.0]}, "relaxation_volume_Å3": {"HSE06": 11.4, "DD-r²SCAN": 10.6, "r²SCAN": 9.9}, "slopes_of_the_formation_energy": {"meV_per_%_of_biaxial_strain": {"(0 0 1)": {"HSE06": -42, "DD-r²SCAN": -41, "r²SCAN": -39}}, "meV_per_%_of_strain_under_uniaxial_stress": {"[1 0 0], [0 1 0]": {"HSE06": -24, "DD-r²SCAN": -23, "r²SCAN": -21}, "[1 1 0]": {"HSE06": 0, "DD-r²SCAN": 1, "r²SCAN": 2}}}}], "agreement_of_the_methods": "Each of the defect's volumes and slopes has 3 methods. Of the 3 that aren't close to zero, they agree on every sign, and their range is a median 12% of the largest size.", "series_in_HSE06": {"hydrostatic_pressure": {"volume_change_%": [-1.5, 0.0, 1.5], "pressure_GPa": [0.57, 0.0, -0.55], "band_gap_eV": [5.543, 5.513, 5.48], "charge_0": {"change_in_formation_energy_meV": [40, 0, -42], "mean_distance_from_Ti_to_its_4_nearest_O_Å": [1.796, 1.797, 1.797]}}, "biaxial_strain_on_(0 0 1)": {"strain_%": [-2.0, -1.0, 0.0, 1.0, 2.0], "stress_GPa": [-1.51, -0.73, 0.0, 0.7, 1.36], "volume_change_per_unit_strain": 1.55, "band_gap_eV": [5.557, 5.546, 5.513, 5.474, 5.432], "charge_0": {"change_in_formation_energy_meV": [84, 43, 0, -44, -90], "mean_distance_from_Ti_to_its_4_nearest_O_Å": [1.796, 1.796, 1.797, 1.797, 1.797]}}, "uniaxial_stress_along_[1 0 0]_unless_another_is_named": {"strain_%": [-1.0, 0.0, 1.0], "stress_GPa": [-0.52, 0.0, 0.54], "volume_change_per_unit_strain": 0.58, "band_gap_eV": [5.525, 5.513, 5.498], "charge_0": {"direction": ["[1 1 0]", null, "[1 0 0]"], "change_in_formation_energy_meV": [0, 0, -25], "mean_distance_from_Ti_to_its_4_nearest_O_Å": [1.797, 1.797, 1.797]}}}, "run_times": ["HSE06 relaxation and search for lower states of the perfect supercell, in the DFT code (126 atoms): 28 s on one H200.", "HSE06 relaxation and search for lower states, in the DFT code (126 atoms): 59 s on one H100.", "HSE06 relaxations and searches for lower states under strain of the perfect supercell, in the DFT code, 4 runs (126 atoms): 38 to 70 s each on one H200.", "HSE06 relaxations and searches for lower states under strain, in the DFT code (126 atoms): 146 s on one H100.", "DD-r²SCAN relaxation and search for lower states of the perfect supercell, in the DFT code (126 atoms): 34 s on one H200.", "DD-r²SCAN relaxation and search for lower states, in the DFT code (126 atoms): 37 s on one H100.", "r²SCAN relaxation and search for lower states of the perfect supercell, in the DFT code (126 atoms): 163 s on 8 vCPUs (AMD EPYC).", "r²SCAN relaxation and search for lower states, in the DFT code (126 atoms): 573 s on 8 vCPUs (Intel Xeon)."]}